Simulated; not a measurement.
{"formula": "La4PdTe3", "space_group": "Cmmm", "property": "orbital make-up of the electronic states", "method": {"name": "r²SCAN+rVV10, with Löwdin's projections of the states", "program": "our DFT code", "known_error": "In our tests on 61 crystals, our DFT code and VASP agreed within 0.05 eV on a centre and 1 point on a share nine times in ten, but another choice of orbitals often changes a share by 10 to 60% of itself, and typically moves a centre by 0.1 eV, or by 0.3 for an early metal's d and 0.7 for a metal's p."}, "notes": ["Our DFT code projects the states on free atoms' orbitals, made orthogonal by Löwdin's method, and our own script averages over energy, so counts and shares are approximate.", "A shell's centre is the mean energy of the middle 80% of its filled states, over all its element's atoms, and its marks are the means around their 10% and 90% points. Its count includes its share of the bonds, so a formally empty shell has one too.", "Energies are from the Fermi level, and states are counted down to −12 eV, or −17 for La 5d, Te 5s and Te 5p. A shell may have gaps between its marks, so its centre is a mean and needn't be a level. Weight in a distant band can pull a mark far out, and the centre too.", "Densities of states are of both spins, and are converged to about 5%, except beside narrow peaks and in dips. Those at the Fermi level are averaged over about 0.1 eV, so beside a steep edge they take in its tail.", "The rest of the states lies in shells that aren't named, such as most elements' outer s, or in no orbital, as between the atoms. Most metals' empty p shells aren't projected on, so their neighbours' counts and shares take in part of that weight.", "The d shell of La is wide enough to take in part of the neighbours' states, so its weight in the filled states and at the Fermi level can be too high.", "The f shell of La is empty in the free atom, so its count is mixed in from other states, and its weight in the filled states and at the Fermi level depends much on the projection.", "These states are calculated without spin–orbit coupling, which would split Te 5p."], "structure": {"cell": {"a": 9.171, "b": 12.908, "c": 4.396}, "sites": [["La", "4g", 0.2781, 0, 0], ["La", "4j", 0, 0.2528, 0.5], ["Pd", "2c", 0.5, 0, 0.5], ["Te", "2d", 0, 0, 0.5], ["Te", "4e", 0.25, 0.25, 0]], "relaxed_in": "r²SCAN+rVV10", "starting_structure": "a guess, made by putting other elements into a known structure and scaling its cell"}, "values": {"filled_shells": {"La 5d": {"electrons_per_atom": 2.1, "centre_eV": -2.51, "lower_mark_eV": null, "upper_mark_eV": -0.2}, "La 4f": {"electrons_per_atom": 0.2, "centre_eV": -2.35, "lower_mark_eV": -4.0, "upper_mark_eV": -0.2}, "Pd 4d": {"electrons_per_atom": 9.2, "centre_eV": -3.31, "lower_mark_eV": -3.7, "upper_mark_eV": -2.9}, "Te 5s": {"electrons_per_atom": 1.6, "centre_eV": -11.94, "lower_mark_eV": -12.3, "upper_mark_eV": -11.7}, "Te 5p": {"electrons_per_atom": 4.4, "centre_eV": -3.71, "lower_mark_eV": -4.6, "upper_mark_eV": -2.8}}, "states_at_the_fermi_level_per_eV_per_atom": 0.64, "mean_states_per_eV_per_atom_in_ranges_from_the_fermi_level": {"−1.5 to 0 eV": 0.33, "−0.3 to 0 eV": 0.7, "0 to 0.3 eV": 0.78, "0 to 1.5 eV": 1.14}, "shares_at_the_fermi_level_percent": {"La 5d": 73, "La 4f": 8, "Te 5p": 4, "Pd 4d": 2, "the rest": 12}, "states_at_the_fermi_level_per_eV_per_atom_of_its_element": {"La 5d": 0.95, "La 4f": 0.11, "Pd 4d": 0.081, "Te 5s": 0.005, "Te 5p": 0.074}}, "ground_state": {"method": "r²SCAN+rVV10", "program": "our DFT code", "energy_above_hull_meV_per_atom": 50, "magnetic_order": "none"}, "notes_on_the_results": {"notes": ["Part of La 5d lies far down, among the s bands, which pull its lower mark down to −6.9 eV, so that isn't given as a value.", "Within 1.5 eV of the Fermi level the density of states, per eV and atom and averaged over about 0.1 eV, is highest (3.86) at the upper end of that range. Unaveraged, it is under 0.002, as in a gap or a very light band, from about −1.83 to −0.93 eV."]}, "run_times": {"this_property": ["Our DFT code, r²SCAN+rVV10 single point with density of states (8 atoms, 200 k-points, 1,215-point k-mesh for the density of states): 34 s on 16 vCPUs (AMD EPYC)."]}}